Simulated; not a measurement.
{"property": "how strain changes a point defect's energies", "host": "bixbyite In2O3", "formula": "In2O3", "defect": "Ti on a site of In paired with a vacancy of In", "symbol": "Ti_In–v_In", "method": "Plane-wave PAW DFT, in a supercell of 160 sites with one k-point away from Γ, Gaussian smearing of 0.01 eV and no symmetry, at 0 K and without vibrations, dispersion or spin–orbit coupling. Each charge starts from its own lowest site, structure and spin, which a search of many sites, rebonded shapes and random moves had found in r²SCAN and HSE06, without strain and with an older build. HSE06 relaxed the atoms to 0.005 eV/Å without strain, and to 0.01 at each strain of the series. DD-r²SCAN and r²SCAN each moved the atoms again, without strain. Each method has its own lattice and elastic constants, and its cutoff's middle is 510 eV in HSE06, 570 eV in DD-r²SCAN and 570 eV in r²SCAN. DD-r²SCAN is a dielectric-dependent global hybrid on r²SCAN, whose 23.2% of exact exchange is the inverse of r²SCAN's optical permittivity. Each relaxed cell was searched for lower electronic states. A strained one starts from the unstrained structure and magnetic order, so another form may come lower under strain. Dipoles come from the stress less the perfect supercell's, averaged over the defect's own symmetry. Charged formation energies have Kumagai and Oba's correction, with r²SCAN's static permittivity and its slope in the strain. Their dipoles take the band edge's own slope, in place of the program's estimated offset.", "known_error": "Against measurements, and as a share of their mean size, HSE06 missed the volumes of 12 dopants in Si, Ge, GaAs and diamond by 20% on average, the pressure shifts of 16 levels in Si, Ge, GaAs and InP by 19%, and the traceless dipoles of 6 defects in Si and diamond by 26%, with every clear sign right. Most of those levels' shifts are largely the band's own. No other host was checked, and so no oxide or nitride.", "definitions": "Strain and stress are positive in tension. The conventional cell's a lies along x and its b in the plane of x and y, and tensors are listed as xx, yy, zz, yz, xz and xy. The elastic dipole is minus the formation energy's slope in the strain, with the atoms' chemical potentials fixed. The relaxation volume is that energy's slope in the pressure, where 1 Å³ is 6.24 meV/GPa. It's the crystal's change of volume at a fixed number of sites. An atom's listed neighbours are only its nearest, and may leave out bonds that are over about a tenth longer. So these volumes and the series leave out the new site that a vacancy's atom may take elsewhere, which its formation volume and enthalpy would include. A charged defect's values depend on where its electrons go, and have the Fermi level tied to the valence band's top unless they name the conduction band. Where a strain splits either edge, dipoles and slopes take its mean, while the series takes the highest valence state and the lowest conduction one. Under biaxial strain the crystal is a film on the named plane with a free face, and under uniaxial stress a bar along the named direction with free sides, both by linear elasticity. Slopes are for the printed orientation under each equivalent plane or direction. The series takes at each sign the one that lowers the energy most, as if the defect could turn. The values hold only for the printed form and its copies under the host's symmetry. Any form on an unlike site or along an unlike bond wasn't strained, though it can lie close in energy and have slopes of the other sign.", "notes": ["By the search it can also take the charge +1 and +2, at which it wasn't strained."], "host_crystal": {"space_group": "Ia-3", "a_b_c_Å": {"HSE06": [10.139, 10.139, 10.139], "DD-r²SCAN": [10.079, 10.079, 10.079], "r²SCAN": [10.157, 10.157, 10.157]}, "volume_per_atom_Å3": {"HSE06": 13.03, "DD-r²SCAN": 12.8, "r²SCAN": 13.1}, "bulk_modulus_GPa": {"HSE06": 171, "DD-r²SCAN": 186, "r²SCAN": 169}, "elastic_constants_in_HSE06_GPa": {"C11": 260, "C12": 127, "C44": 67}, "band_gap_eV": {"HSE06": 2.64, "DD-r²SCAN": 3.67, "r²SCAN": 1.67}, "gap_under_pressure_meV_per_GPa": {"HSE06": 37.1, "DD-r²SCAN": 35.6, "r²SCAN": 33.7}, "dipole_to_add_per_unit_charge_for_the_conduction_band_in_HSE06_eV": [6.3, 6.3, 6.3, 0.0, 0.0, 0.0]}, "states": [{"charge": -2, "net_spin_μB": 0, "structure_in_HSE06": {"point_group_within_0.1_Å": "1", "in_words": "One Ti has 6 O at 1.79 to 2.23 Å, and lies on a site of In, which in the perfect crystal has 6 neighbours at a mean 2.19 Å. A site of In, which in the perfect crystal has 6 neighbours at a mean 2.18 Å, is empty, with 6 O at 2.41 to 2.58 Å from its middle. The host's other largest moves are O by 0.52 Å, O by 0.38 Å and O by 0.30 Å.", "nearest_atoms_Å": ["Ti 0.01 -1.11 -1.22", "O -1.31 -0.71 -0.08", "O 1.43 -0.17 -0.34", "O 0.81 -2.63 -0.30", "O -0.87 -2.55 -2.40", "O 1.24 -0.39 -2.88", "O -1.35 0.12 -2.50", "O -1.15 2.54 -0.35", "O 1.13 -0.34 2.81", "O 1.46 2.71 2.39", "O -1.62 2.27 2.71"]}, "Bader_charges_and_volumes_in_HSE06": "Ti +2.39 e and 7.4 Å³; the perfect host's In +1.97 e and 12.1 Å³; the perfect host's O -1.32 e and 13.6 Å³", "elastic_dipole_eV": {"HSE06": [-3.9, -0.6, 0.5, -0.9, -2.3, 1.4], "DD-r²SCAN": [-4.2, -0.9, 0.3, -1.1, -2.7, 1.8], "r²SCAN": [-4.9, -1.7, -0.6, -1.1, -2.4, 1.6]}, "relaxation_volume_Å3": {"HSE06": -1.3, "DD-r²SCAN": -1.4, "r²SCAN": -2.3}, "relaxation_volume_with_the_Fermi_level_at_the_conduction_band_Å3": {"HSE06": -13.1, "DD-r²SCAN": -12.8, "r²SCAN": -13.1}, "slopes_of_the_formation_energy": {"meV_per_%_of_biaxial_strain": {"(0 0 1)": {"HSE06": 49, "DD-r²SCAN": 53, "r²SCAN": 60}, "(0 1 0)": {"HSE06": 29, "DD-r²SCAN": 30, "r²SCAN": 38}, "(1 0 0)": {"HSE06": -37, "DD-r²SCAN": -36, "r²SCAN": -26}}, "meV_per_%_of_strain_under_uniaxial_stress": {"[1 1 0]": {"HSE06": -2, "DD-r²SCAN": -5, "r²SCAN": -1}, "[1 -1 0]": {"HSE06": 36, "DD-r²SCAN": 42, "r²SCAN": 42}, "[1 0 -1]": {"HSE06": -20, "DD-r²SCAN": -25, "r²SCAN": -19}, "[1 0 1]": {"HSE06": 40, "DD-r²SCAN": 45, "r²SCAN": 44}, "[0 1 -1]": {"HSE06": -24, "DD-r²SCAN": -27, "r²SCAN": -24}, "[0 1 1]": {"HSE06": -1, "DD-r²SCAN": 3, "r²SCAN": 6}}}}], "agreement_of_the_methods": "Each of the defect's volumes and slopes has 3 methods. Of the 9 that aren't close to zero, they agree on every sign, and their range is a median 18% of the largest size.", "series_in_HSE06": {"hydrostatic_pressure": {"volume_change_%": [-1.5, 0.0, 1.5], "pressure_GPa": [2.66, 0.0, -2.47], "band_gap_eV": [2.734, 2.637, 2.543], "charge_-2": {"change_in_formation_energy_meV": [-30, 0, 9], "mean_distance_from_Ti_to_its_3_nearest_O_Å": [1.885, 1.887, 1.888], "mean_distance_from_an_empty_site_of_In_to_its_neighbours_Å": [2.442, 2.474, 2.505]}}, "biaxial_strain_on_(0 0 1)_unless_another_is_named": {"strain_%": [-2.0, -1.0, 0.0, 1.0, 2.0], "stress_GPa": [-5.54, -2.7, 0.0, 2.56, 4.99], "volume_change_per_unit_strain": 1.02, "band_gap_eV": [2.72, 2.685, 2.637, 2.558, 2.467], "rise_of_the_valence_top_beyond_its_mean_slope_meV": [38, 15, 0, 13, 33], "charge_-2": {"plane": ["(0 0 1)", "(0 0 1)", null, "(1 0 0)", "(1 0 0)"], "change_in_formation_energy_meV": [-243, -97, 0, -78, -196], "mean_distance_from_Ti_to_its_3_nearest_O_Å": [1.881, 1.885, 1.887, 1.888, 1.889], "mean_distance_from_an_empty_site_of_In_to_its_neighbours_Å": [2.436, 2.454, 2.474, 2.499, 2.526]}}, "uniaxial_stress_along_[1 1 0]_unless_another_is_named": {"strain_%": [-1.0, 0.0, 1.0], "stress_GPa": [-1.81, 0.0, 1.74], "volume_change_per_unit_strain": 0.35, "band_gap_eV": [2.654, 2.637, 2.612], "rise_of_the_valence_top_beyond_its_mean_slope_meV": [5, 0, 3], "charge_-2": {"direction": ["[1 0 1]", null, "[0 1 -1]"], "change_in_formation_energy_meV": [-58, 0, -37], "mean_distance_from_Ti_to_its_3_nearest_O_Å": [1.887, 1.887, 1.889], "mean_distance_from_an_empty_site_of_In_to_its_neighbours_Å": [2.466, 2.474, 2.481]}}}, "run_times": ["HSE06 relaxation and search for lower states of the perfect supercell, in the DFT code (160 atoms): 33 s on one H200.", "HSE06 relaxation and search for lower states, in the DFT code (159 atoms): 35 s on one H100.", "HSE06 relaxations and searches for lower states under strain of the perfect supercell, in the DFT code (160 atoms): 53 s on one H100.", "HSE06 relaxations and searches for lower states under strain of the perfect supercell, in the DFT code, 4 runs (160 atoms): 51 to 116 s each on one H200.", "HSE06 relaxations and searches for lower states under strain, in the DFT code (159 atoms): 221 s on one H100.", "DD-r²SCAN relaxation and search for lower states of the perfect supercell, in the DFT code (160 atoms): 50 s on one H100.", "DD-r²SCAN relaxation and search for lower states, in the DFT code (159 atoms): 54 s on one H100.", "r²SCAN relaxation and search for lower states of the perfect supercell, in the DFT code (160 atoms): 91 s on 16 vCPUs (AMD EPYC).", "r²SCAN relaxation and search for lower states, in the DFT code (159 atoms): 240 s on 16 vCPUs (Intel Xeon)."]}